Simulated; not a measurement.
{"series": "Ordered monolayers: R = 1H,1H,2H,2H-perfluorodecyl; bare RuAl(110); 3.19 molecules per nm²", "what_changes": "the head", "about": "These values are gathered from the members' own records, and the series may have further members that aren't given here. A pair of members is compared in the methods that have both. The methods disagree on it if two put it in opposite orders, each by more than any stated margin, and it's otherwise too close to tell if one is within that margin. Signs are counted likewise. A percentage is null where the mean size is within the margin. Agreement between methods doesn't show that they're right.", "quantities": [{"quantity": "the energy of the equation, per molecule, in eV", "methods_and_checks": ["Plane-wave PAW DFT in VASP 6.6.1, at 0 K with no vibrations. rev-vdW-DF2 relaxed the structures, and r²SCAN+rVV10, optB88-vdW and BEEF-vdW are single points on those. These calculations missed our marks against measured monolayers, as their changes of work function are off by 69 to 87%, mostly too negative, and their energies are unchecked. A second, harder search of 55 random layers found a packing over 0.1 eV lower for 3 of them, by up to 0.3 eV (16%). It moved their changes of work function, which depend strongly on the packing, by about 0.14 eV (12%) on average, and by up to 1.6 eV."], "members": [{"member": "R–COOH → RCOO* + ½ H₂", "rev-vdW-DF2": -1.94, "r²SCAN+rVV10": -2.13, "optB88-vdW": -2.46, "BEEF-vdW": -1.9}, {"member": "R–C≡CH → RCC* + ½ H₂", "rev-vdW-DF2": -2.86, "r²SCAN+rVV10": -3.24, "optB88-vdW": -3.19, "BEEF-vdW": -2.56}, {"member": "R–NH₂ → RNH₂*", "rev-vdW-DF2": -1.79, "r²SCAN+rVV10": -2.07, "optB88-vdW": -2.25, "BEEF-vdW": -1.52}, {"member": "R–OH → RO* + ½ H₂", "rev-vdW-DF2": -1.71, "r²SCAN+rVV10": -1.88, "optB88-vdW": -2.25, "BEEF-vdW": -1.63}, {"member": "R–PO(OH)₂ → RPO₃* + H₂", "note": "The molecules have pulled 1 Al a cell out of the face, so they may go on to etch it.", "rev-vdW-DF2": -3.12, "r²SCAN+rVV10": -3.35, "optB88-vdW": -3.85, "BEEF-vdW": -2.9}, {"member": "R–PO(OH)₂ → RPO₃H* + ½ H₂", "rev-vdW-DF2": -2.55, "r²SCAN+rVV10": -2.76, "optB88-vdW": -3.14, "BEEF-vdW": -2.39}, {"member": "R–SO₃H → RSO₃* + ½ H₂", "rev-vdW-DF2": -2.37, "r²SCAN+rVV10": -2.63, "optB88-vdW": -2.95, "BEEF-vdW": -2.28}], "agreement": {"margin": 0.1, "all methods": {"on_each_member's_sign": {"agree": 7, "disagree": 0}, "on_each_pair's_order": {"agree": 18, "disagree": 1, "too_close_to_tell": 2}}, "r²SCAN+rVV10 against rev-vdW-DF2": {"on_each_member's_sign": {"agree": 7, "disagree": 0}, "on_each_pair's_order": {"agree": 19, "disagree": 0, "too_close_to_tell": 2}, "mean_difference": -0.246, "mean_absolute_difference_as_percent_of_the_mean_size": 10.5, "mean_absolute_difference_in_changes_between_members_as_percent_of_their_mean_size": 12.3}, "optB88-vdW against rev-vdW-DF2": {"on_each_member's_sign": {"agree": 7, "disagree": 0}, "on_each_pair's_order": {"agree": 19, "disagree": 0, "too_close_to_tell": 2}, "mean_difference": -0.536, "mean_absolute_difference_as_percent_of_the_mean_size": 22.9, "mean_absolute_difference_in_changes_between_members_as_percent_of_their_mean_size": 21.8}, "BEEF-vdW against rev-vdW-DF2": {"on_each_member's_sign": {"agree": 7, "disagree": 0}, "on_each_pair's_order": {"agree": 20, "disagree": 0, "too_close_to_tell": 1}, "mean_difference": 0.166, "mean_absolute_difference_as_percent_of_the_mean_size": 7.1, "mean_absolute_difference_in_changes_between_members_as_percent_of_their_mean_size": 18.5}}}, {"quantity": "the change of work function, in eV", "methods_and_checks": ["Plane-wave PAW DFT in VASP 6.6.1, at 0 K with no vibrations. rev-vdW-DF2 relaxed the structures, and r²SCAN+rVV10, optB88-vdW and BEEF-vdW are single points on those. These calculations missed our marks against measured monolayers, as their changes of work function are off by 69 to 87%, mostly too negative, and their energies are unchecked. A second, harder search of 55 random layers found a packing over 0.1 eV lower for 3 of them, by up to 0.3 eV (16%). It moved their changes of work function, which depend strongly on the packing, by about 0.14 eV (12%) on average, and by up to 1.6 eV."], "members": [{"member": "R–COOH → RCOO* + ½ H₂", "rev-vdW-DF2": 0.89, "r²SCAN+rVV10": 0.9, "optB88-vdW": 0.94, "BEEF-vdW": 1.05}, {"member": "R–C≡CH → RCC* + ½ H₂", "rev-vdW-DF2": 0.97, "r²SCAN+rVV10": 0.96, "optB88-vdW": 1.02, "BEEF-vdW": 1.08}, {"member": "R–NH₂ → RNH₂*", "rev-vdW-DF2": -1.08, "r²SCAN+rVV10": -1.14, "optB88-vdW": -1.07, "BEEF-vdW": -1.0}, {"member": "R–OH → RO* + ½ H₂", "rev-vdW-DF2": -0.12, "r²SCAN+rVV10": -0.15, "optB88-vdW": -0.1, "BEEF-vdW": -0.04}, {"member": "R–PO(OH)₂ → RPO₃* + H₂", "note": "The molecules have pulled 1 Al a cell out of the face, so they may go on to etch it.", "rev-vdW-DF2": -0.42, "r²SCAN+rVV10": -0.45, "optB88-vdW": -0.4, "BEEF-vdW": -0.3}, {"member": "R–PO(OH)₂ → RPO₃H* + ½ H₂", "rev-vdW-DF2": -0.11, "r²SCAN+rVV10": -0.13, "optB88-vdW": -0.08, "BEEF-vdW": 0.02}, {"member": "R–SO₃H → RSO₃* + ½ H₂", "rev-vdW-DF2": 0.48, "r²SCAN+rVV10": 0.51, "optB88-vdW": 0.52, "BEEF-vdW": 0.64}], "agreement": {"margin": 0.3, "all methods": {"on_each_member's_sign": {"agree": 4, "disagree": 0, "too_close_to_tell": 3}, "on_each_pair's_order": {"agree": 18, "disagree": 0, "too_close_to_tell": 3}}, "r²SCAN+rVV10 against rev-vdW-DF2": {"on_each_member's_sign": {"agree": 5, "disagree": 0, "too_close_to_tell": 2}, "on_each_pair's_order": {"agree": 18, "disagree": 0, "too_close_to_tell": 3}, "mean_difference": -0.0157, "mean_absolute_difference_as_percent_of_the_mean_size": 4.7, "mean_absolute_difference_in_changes_between_members_as_percent_of_their_mean_size": 3.9}, "optB88-vdW against rev-vdW-DF2": {"on_each_member's_sign": {"agree": 5, "disagree": 0, "too_close_to_tell": 2}, "on_each_pair's_order": {"agree": 18, "disagree": 0, "too_close_to_tell": 3}, "mean_difference": 0.0314, "mean_absolute_difference_as_percent_of_the_mean_size": 5.4, "mean_absolute_difference_in_changes_between_members_as_percent_of_their_mean_size": 2.1}, "BEEF-vdW against rev-vdW-DF2": {"on_each_member's_sign": {"agree": 4, "disagree": 0, "too_close_to_tell": 3}, "on_each_pair's_order": {"agree": 18, "disagree": 0, "too_close_to_tell": 3}, "mean_difference": 0.12, "mean_absolute_difference_as_percent_of_the_mean_size": 20.6, "mean_absolute_difference_in_changes_between_members_as_percent_of_their_mean_size": 4.5}}}]}